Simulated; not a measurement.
{"formula": "Cu3Cr8GeS16", "space_group": "R3m", "property": "orbital make-up of the electronic states", "method": {"name": "r²SCAN, with Löwdin's projections of the states", "program": "our DFT code", "known_error": "In our tests on 61 crystals, our DFT code and VASP agreed within 0.05 eV on a centre and 1 point on a share nine times in ten, but another choice of orbitals often changes a share by 10 to 60% of itself, and typically moves a centre by 0.1 eV, or by 0.3 for an early metal's d and 0.7 for a metal's p."}, "notes": ["Our DFT code projects the states on free atoms' orbitals, made orthogonal by Löwdin's method, and our own script averages over energy, so counts and shares are approximate.", "A shell's centre is the mean energy of the middle 80% of its filled states, over all its element's atoms, and its marks are the means around their 10% and 90% points. Its count includes its share of the bonds, so a formally empty shell has one too.", "Energies are from the Fermi level, and states are counted down to −12 eV, or −17 for Cr 3d, Ge 4s, Ge 4p and S 3p. A shell may have gaps between its marks, so its centre is a mean and needn't be a level. Weight in a distant band can pull a mark far out, and the centre too.", "Densities of states are of both spins, and are converged to about 5%, except beside narrow peaks and in dips. Those at the Fermi level are averaged over about 0.1 eV, so beside a steep edge they take in its tail.", "The rest of the states lies in shells that aren't named, such as most elements' outer s, or in no orbital, as between the atoms. Most metals' empty p shells aren't projected on, so their neighbours' counts and shares take in part of that weight.", "The remaining notes are on the crystal's structure and ground state.", "Without a U, r²SCAN can turn an insulating sulfide or selenide with moments into a metal, as r²SCAN did GaV₄S₈ in our tests, though most such metals had no gap in HSE06 either.", "r²SCAN can give a metal moments that are too large, or that the real one lacks, and can choose the wrong order."], "caution": "The crystal's structure or ground state is in some doubt; see the notes after the results.", "structure": {"cell": {"a": 7.016, "c": 34.208}, "sites": [["Cu", "3a", 0, 0, 0], ["Cu", "3a", 0, 0, 0.1247], ["Cu", "3a", 0, 0, 0.5003], ["Cr", "3a", 0, 0, 0.3154], ["Cr", "3a", 0, 0, 0.8107], ["Cr", "9b", 0.1617, 0.8383, 0.8935], ["Cr", "9b", 0.1632, 0.8368, 0.3967], ["Ge", "3a", 0, 0, 0.6251], ["S", "3a", 0, 0, 0.1918], ["S", "3a", 0, 0, 0.4341], ["S", "3a", 0, 0, 0.6912], ["S", "3a", 0, 0, 0.9329], ["S", "9b", 0.1574, 0.8426, 0.2692], ["S", "9b", 0.1571, 0.8429, 0.7688], ["S", "9b", 0.1771, 0.8229, 0.0223], ["S", "9b", 0.1775, 0.8225, 0.5209]], "relaxed_in": "r²SCAN", "starting_structure": "a guess, made by putting other elements into another crystal's structure, and relaxing or resizing it with learned potentials"}, "values": {"filled_shells": {"Cu 3d": {"electrons_per_atom": 9.6, "centre_eV": -2.03, "lower_mark_eV": -3.9, "upper_mark_eV": -0.8}, "Cr 3d": {"electrons_per_atom": 4.7, "centre_eV": -2.46, "lower_mark_eV": -5.8, "upper_mark_eV": -0.9}, "Ge 4s": {"electrons_per_atom": 1.3, "centre_eV": -11.06, "lower_mark_eV": -15.4, "upper_mark_eV": -6.0}, "Ge 4p": {"electrons_per_atom": 2.1, "centre_eV": null, "lower_mark_eV": null, "upper_mark_eV": -3.0}, "S 3p": {"electrons_per_atom": 4.7, "centre_eV": -3.6, "lower_mark_eV": -5.7, "upper_mark_eV": -1.2}}, "states_at_the_fermi_level_per_eV_per_atom": 0.29, "mean_states_per_eV_per_atom_in_ranges_from_the_fermi_level": {"−1.5 to 0 eV": 0.76, "−0.3 to 0 eV": 0.28, "0 to 0.3 eV": 0.12, "0 to 1.5 eV": 0.14}, "shares_at_the_fermi_level_percent": {"S 3p": 54, "Cr 3d": 21, "Cu 3d": 20, "the rest": 4}, "states_at_the_fermi_level_per_eV_per_atom_of_its_element": {"Cu 3d": 0.55, "Cr 3d": 0.21, "Ge 4s": 0.021, "Ge 4p": 0.013, "S 3p": 0.27}}, "ground_state": {"method": "r²SCAN", "program": "our DFT code", "energy_above_hull_meV_per_atom": 0, "magnetic_order": "antiferromagnetic", "kind_of_order_is_decided_in_this_method": false}, "notes_on_the_results": {"notes": ["Part of Ge 4p lies far down, among the s bands, which pull its lower mark down to −14.2 eV, and can pull its centre too, which comes out at −7.45 eV, so neither is given as a value.", "Within 1.5 eV of the Fermi level the density of states, per eV and atom and averaged over about 0.1 eV, is highest (1.37) at −1.45 eV. Within 1.5 eV of the Fermi level it is lowest (0.006) at +0.30 eV.", "The remaining notes are on the crystal's structure and ground state.", "The magnetic order is undecided, since the lowest states are too close to rank with confidence."]}, "run_times": {"this_property": ["Our DFT code, r²SCAN single point with density of states (56 atoms, 6×6×6 k-mesh, 11×11×11 k-mesh for the density of states, spin-polarised): 30 min on 16 vCPUs (AMD EPYC)."]}}